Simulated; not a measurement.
{"property": "ideal compressive strength", "host": "Al3Sc", "host_structure": "L1₂", "load": "compression along [1 1 1]", "series": ["Ideal strengths of L1₂ Al3Sc", "The ideal strength of L1₂ crystals in compression along [1 1 1]"], "definition": "The crystal is shortened along [1 1 1], which is z, with its atoms and the other five stresses relaxed. The stress and strain along z count as positive in compression. The x axis is along [1 -1 0]. The ideal strength is the first peak of the true stress against the engineering strain, along a path that keeps the cell's periodicity and the symmetry that the load leaves. It is an upper bound for a crystal with no defects, and real ones usually fail far below it.", "method": "r²SCAN, PBEsol and RPBE each relaxed the crystal and followed its own path, in VASP 6.6.1 (a patched build), in a cell of 4 atoms with 2,662 k-points and Methfessel–Paxton smearing of 0.2 eV. All values are from plane waves to 600 eV and the PAW datasets Al and Sc_sv_GW. Stresses were corrected for the basis's Pulay stress. An optimiser of ours relaxed whatever the load's symmetry leaves free, until what was left should change the stress by about 1% or 0.02 GPa, though a point, even the peak, can be some 6% high where the crystal is about to give way. The highest point was then nudged, within that symmetry, and relaxed again more tightly. A fall of under 2% or 0.12 GPa isn't counted as a peak. The peak is the highest calculated point, so its strain can be off by half a step, and its stress can be about 2% low. The runs had no spin, and at the highest stress a start from parallel moments found no lower state. r²SCAN's path was tested near its highest stress, and further back if it was unstable there. The test took the phonons by finite displacements (Phonopy), at the 8 wavevectors of a supercell of 32 atoms with 128 k-points, and long waves in every direction from the elastic constants under that stress. It misses instabilities at other wavevectors, and any that has healed by that strain. Wavevectors are in the conventional cell's reciprocal vectors. A long wave's stiffness isn't given where a phonon at Γ is imaginary. There is no spin–orbit coupling, zero-point motion or temperature.", "known_errors": "Values of this sort haven't been checked against measurements. In a sample of cases, a finer k-mesh with less smearing moved most peaks by under 1%, but several metals' by up to 7%. Where a curve pauses, the mesh can also decide whether that pause counts as the first peak, and so change the value severalfold. Single points in a second code, our DFT code, on the same structures gave most peak stresses within 2%, and all over 1 GPa within 6%. A metal's first slope is less certain than its peak. ", "peak_stress_GPa": {"r2SCAN": 44.6, "PBEsol": 41.8, "RPBE": 37.6}, "agreement": "The methods span 7 GPa, or 17% of their mean size.", "strain_at_the_peak_percent": {"r2SCAN": 19.0, "PBEsol": 19.0, "RPBE": 19.0}, "how_the_path_ends": {"r2SCAN, PBEsol and RPBE": "The stress passes through a smooth peak."}, "earlier_instability": "In r²SCAN the path becomes unstable at about 13.9% strain and 35.8 GPa, which is 80% of its highest stress, by a soft phonon at Γ. Beyond that the crystal would leave this path. It may fail there, or turn into a less symmetric form that carries more, which wasn't followed.", "peak_stress_over_modulus_under_this_load_r2SCAN": 0.223, "unstrained_crystal": {"space_group": "Pm-3m (221)", "conventional_cell_to_which_the_indices_refer": {"r2SCAN": {"a_ang": 4.083}, "PBEsol": {"a_ang": 4.073}, "RPBE": {"a_ang": 4.136}}, "modulus_under_this_load_from_the_elastic_constants_r2SCAN_GPa": 200, "the_same_from_a_parabola_through_the_path's_first_three_points_r2SCAN_GPa": 202, "structure_r2SCAN": {"cell_ang": [[2.887, 1.667, 2.357], [-2.887, 1.667, 2.357], [0.0, -3.334, 2.357]], "atoms_ang": ["Al -1.443 -0.833 2.357", "Al 1.443 -0.833 2.357", "Al 0.000 1.667 2.357", "Sc 0.000 0.000 0.000"]}}, "path_r2SCAN": {"columns": ["strain_percent", "stress_GPa", "energy_meV_per_atom", "volume_change_percent", "strain_along_x_percent", "strain_along_y_percent", "the_Al–Al_bond_that_stretches_most_ang"], "rows": ["0.0 | 0.0 | 0.0 | 0.0 | 0.0 | 0.0 | 2.887", "0.8 | 1.64 | 0.7 | -0.6 | 0.1 | 0.1 | 2.89", "2.0 | 4.22 | 4.5 | -1.4 | 0.3 | 0.3 | 2.896", "4.0 | 8.72 | 18.3 | -2.6 | 0.7 | 0.7 | 2.908", "6.0 | 13.5 | 42.3 | -3.6 | 1.3 | 1.3 | 2.924", "8.0 | 18.8 | 77.8 | -4.5 | 1.9 | 1.9 | 2.941", "10.0 | 24.7 | 126.2 | -5.5 | 2.5 | 2.5 | 2.958", "12.0 | 30.8 | 188.6 | -6.3 | 3.2 | 3.2 | 2.979", "14.0 | 36.0 | 265.0 | -6.6 | 4.2 | 4.2 | 3.009", "16.0 | 40.1 | 354.0 | -6.3 | 5.6 | 5.6 | 3.05", "18.0 | 43.2 | 454.7 | -5.5 | 7.4 | 7.4 | 3.1", "19.0 | 44.6 | 509.1 | -5.2 | 8.2 | 8.2 | 3.124", "20.0 | 44.2 | 565.0 | -4.4 | 9.3 | 9.3 | 3.157", "22.0 | 36.9 | 671.3 | -0.3 | 13.1 | 13.1 | 3.264"]}, "tests_of_stability_r2SCAN": {"columns": ["strain_percent", "lowest_phonon", "stiffness_of_the_softest_long_wave_GPa"], "rows": ["12.0 | 3.39 THz at Γ | 44.5", "14.0 | 0.66i THz at Γ | –", "16.0 | 3.66i THz at Γ | –", "18.0 | 5.05i THz at Γ | –"]}, "path_PBEsol_strain_percent_and_stress_GPa": "0.0 0.02; 0.8 1.56; 2.0 3.99; 4.0 8.23; 6.0 12.8; 8.0 17.8; 10.0 23.4; 12.0 29.2; 14.0 34.0; 16.0 37.6; 18.0 40.7; 19.0 41.8; 20.0 40.9; 22.0 35.1", "path_RPBE_strain_percent_and_stress_GPa": "0.0 0.0; 0.8 1.37; 2.0 3.51; 4.0 7.27; 6.0 11.3; 8.0 15.9; 10.0 21.0; 12.0 26.2; 14.0 30.3; 16.0 33.3; 18.0 36.4; 19.0 37.6; 20.0 37.1; 22.0 31.5", "at_the_highest_stress_r2SCAN": {"space_group": "R-3m (166)", "stresses_xx_yy_zz_yz_xz_xy_GPa_tension_positive": [0.0, 0.0, -44.6, 0.0, 0.0, 0.0], "bonds_in_the_cell_with_their_lengths_unstrained_and_here_ang": ["6 Al–Sc: 2.89 to 3.12", "6 Al–Al: 2.89 to 3.12", "6 Al–Al: 2.89 to 2.63", "6 Al–Sc: 2.89 to 2.63"], "structure": {"cell_ang": [[3.124, 1.804, 1.909], [-3.124, 1.804, 1.909], [0.0, -3.607, 1.909]], "atoms_ang": ["Al -1.562 -0.902 1.909", "Al 1.562 -0.902 1.909", "Al 0.000 1.804 1.909", "Sc 0.000 0.000 0.000"]}}, "run_times": ["r²SCAN relaxation of the crystal, in VASP (4 atoms): 341 s on 16 vCPUs (AMD EPYC).", "r²SCAN relaxations along the path, in VASP (4 atoms): 1,270 s on 16 vCPUs (AMD EPYC).", "r²SCAN single point at the peak, and a trial of moments, in VASP (4 atoms): 189 s on 16 vCPUs (Intel Xeon).", "r²SCAN phonons and stiffness of the unstrained crystal, in VASP (32 atoms): 1,133 s on 32 vCPUs (AMD EPYC).", "r²SCAN phonons and stiffness of the strained crystal, in VASP, 4 runs (32 atoms): 2,493 to 3,332 s each on 32 vCPUs (AMD EPYC).", "PBEsol relaxation of the crystal, in VASP (4 atoms): 27 s on 16 vCPUs (AMD EPYC).", "PBEsol relaxations along the path, in VASP (4 atoms): 500 s on 16 vCPUs (AMD EPYC).", "RPBE relaxation of the crystal, in VASP (4 atoms): 42 s on 16 vCPUs (Intel Xeon).", "RPBE relaxations along the path, in VASP (4 atoms): 441 s on 16 vCPUs (AMD EPYC)."]}